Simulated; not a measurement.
{"formula": "Ag(NO3)2", "space_group": "P2_1/c", "property": "band gap", "method": {"name": "HSE06, without phonons or spin–orbit coupling", "program": "dft", "known_error": "We have no test on such magnets, and in our tests on 44 magnetic insulators of 3d metals HSE06 missed the measured gap by 0.7 eV on average."}, "notes": ["The least direct gap is taken within one spin.", "Coordinates of k are in the reciprocal axes of the conventional cell.", "The remaining notes are on the crystal's structure and ground state.", "r²SCAN+rVV10 can choose the wrong magnetic order, or give one to a crystal that really has none."], "caution": "The crystal's structure or ground state is in some doubt; see the notes after the results.", "values": {"band_gap_eV": 1.76, "gap_type": "between opposite spins", "valence_top_at": "Γ", "conduction_bottom_at": "zone-boundary point k = (0.5, 0, 0)", "least_direct_gap_eV": 2.15, "least_direct_gap_at": "Γ", "sizes_of_the_largest_moments_within_atomic_spheres_μB": {"Ag": 0.52}}, "structure": {"cell": {"a": 4.392, "b": 6.336, "c": 8.26, "beta": 108.83}, "sites": [["Ag", "2a", 0, 0, 0], ["N", "4e", 0.3088, 0.1845, 0.3295], ["O", "4e", 0.0336, 0.2069, 0.2173], ["O", "4e", 0.3751, 0.198, 0.9608], ["O", "4e", 0.5053, 0.058, 0.3141]], "relaxed_in": "r²SCAN+rVV10", "starting_structure": "a guess, made by putting other elements into another crystal's structure, and relaxing or resizing it with learned potentials"}, "ground_state": {"method": "r²SCAN+rVV10", "program": "dft", "energy_above_hull_meV_per_atom": 0, "band_gap_eV": 0.41, "magnetic_order": "ferromagnetic", "kind_of_order_is_decided_in_this_method": false}, "notes_on_the_results": {"notes": ["The valence top is in the majority spin, and the conduction bottom in the other.", "The remaining notes are on the crystal's structure and ground state.", "The magnetic order is undecided, since the lowest states are too close to rank with confidence.", "The gap depends on the order: in r²SCAN+rVV10 and on the same k-points, another state, with opposed spins and no net moment, has a gap that is 0.26 eV wider."]}, "run_times": {"this_property": ["HSE06 single point with band energies (18 atoms, 36 k-points, bands at 9 k-points, spin-polarised): 44 s on 16 vCPUs (AMD EPYC)."]}}